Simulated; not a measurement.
{"formula": "Zr2AlSn", "space_group": "P2_1/m", "property": "orbital make-up of the electronic states", "method": {"name": "r²SCAN, with Löwdin's projections of the states", "program": "our DFT code", "known_error": "In our tests on 61 crystals, our DFT code and VASP agreed within 0.05 eV on a centre and 1 point on a share nine times in ten, but another choice of orbitals often changes a share by 10 to 60% of itself, and typically moves a centre by 0.1 eV, or by 0.3 for an early metal's d and 0.7 for a metal's p."}, "notes": ["Our DFT code projects the states on free atoms' orbitals, made orthogonal by Löwdin's method, and our own script averages over energy, so counts and shares are approximate.", "A shell's centre is the mean energy of the middle 80% of its filled states, over all its element's atoms, and its marks are the means around their 10% and 90% points. Its count includes its share of the bonds, so a formally empty shell has one too.", "Energies are from the Fermi level, and states are counted down to −17 eV. A shell may have gaps between its marks, so its centre is a mean and needn't be a level. Weight in a distant band can pull a mark far out, and the centre too.", "Densities of states are of both spins, and are converged to about 5%, except beside narrow peaks and in dips. Those at the Fermi level are averaged over about 0.1 eV, so beside a steep edge they take in its tail.", "The rest of the states lies in shells that aren't named, such as most elements' outer s, or in no orbital, as between the atoms. Most metals' empty p shells aren't projected on, so their neighbours' counts and shares take in part of that weight.", "These states are calculated without spin–orbit coupling, which would split Sn 5p."], "structure": {"cell": {"a": 5.676, "b": 4.045, "c": 7.973, "beta": 110.61}, "sites": [["Zr", "2e", 0.2304, 0.25, 0.4339], ["Zr", "2e", 0.6981, 0.25, 0.9226], ["Al", "2e", 0.6228, 0.25, 0.2936], ["Sn", "2e", 0.1177, 0.25, 0.7906]], "relaxed_in": "r²SCAN", "starting_structure": "a guess, made by putting other elements into a known structure and scaling its cell"}, "values": {"filled_shells": {"Zr 4d": {"electrons_per_atom": 3.1, "centre_eV": -1.6, "lower_mark_eV": -4.7, "upper_mark_eV": -0.3}, "Al 3p": {"electrons_per_atom": 2.3, "centre_eV": -2.46, "lower_mark_eV": -6.9, "upper_mark_eV": -0.8}, "Sn 5s": {"electrons_per_atom": 1.2, "centre_eV": -8.09, "lower_mark_eV": -9.4, "upper_mark_eV": -4.4}, "Sn 5p": {"electrons_per_atom": 2.9, "centre_eV": -2.96, "lower_mark_eV": -5.5, "upper_mark_eV": -1.3}}, "states_at_the_fermi_level_per_eV_per_atom": 0.46, "mean_states_per_eV_per_atom_in_ranges_from_the_fermi_level": {"−1.5 to 0 eV": 0.81, "−0.3 to 0 eV": 0.53, "0 to 0.3 eV": 0.45, "0 to 1.5 eV": 0.48}, "shares_at_the_fermi_level_percent": {"Zr 4d": 86, "Al 3p": 5, "Sn 5p": 4, "the rest": 5}, "states_at_the_fermi_level_per_eV_per_atom_of_its_element": {"Zr 4d": 0.79, "Al 3p": 0.095, "Sn 5s": 0.004, "Sn 5p": 0.075}}, "ground_state": {"method": "r²SCAN", "program": "our DFT code", "energy_above_hull_meV_per_atom": 89, "magnetic_order": "none"}, "notes_on_the_results": {"notes": ["Within 1.5 eV of the Fermi level the density of states, per eV and atom and averaged over about 0.1 eV, is highest (1.10) at −1.35 eV. It stays above half of that from −1.58 to −0.23 eV, which reaches beyond those 1.5 eV. Within 1.5 eV of the Fermi level it is lowest (0.27) at +0.60 eV."]}, "run_times": {"this_property": ["Our DFT code, r²SCAN single point with density of states (8 atoms, 315 k-points, 1,872-point k-mesh for the density of states): 25 s on 16 vCPUs (AMD EPYC)."]}}